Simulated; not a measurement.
{"formula": "ZrSn3F10", "space_group": "Cmcm", "property": "Bader charges", "method": {"name": "r²SCAN, with Bader's analysis of the density", "program": "our DFT code", "known_error": "In our tests on over 100 crystals, our DFT code's and VASP's mean charges of an element differed by 0.01 e in the median, and by about 0.3 e at most, in perchlorates, where our DFT code's match a calculation with all the electrons."}, "notes": ["Sites are numbered by element in the order of the structure's list, and are given only where an element's atoms differ by 0.05 e or more.", "A Bader charge is not an oxidation state: in a salt it's usually smaller, and in an alloy it also counts how the atoms share the space.", "Our own script averages the atoms' charges, and gives any maximum of the density on a bond between two like atoms of a non-metal or metalloid to those atoms.", "The values leave out spin–orbit coupling.", "The remaining notes are on the crystal's structure and ground state.", "The gap of a halide in r²SCAN is typically 25 to 35% too narrow, by our tests."], "structure": {"cell": {"a": 11.414, "b": 12.506, "c": 5.846}, "sites": [["Zr", "4c", 0, 0.1822, 0.25], ["Sn", "4c", 0, 0.6359, 0.25], ["Sn", "8g", 0.2173, 0.9127, 0.25], ["F", "8e", 0.3292, 0, 0], ["F", "8f", 0, 0.1008, 0.5426], ["F", "8g", 0.1582, 0.0861, 0.25], ["F", "16h", 0.109, 0.2804, 0.0284]], "relaxed_in": "r²SCAN", "starting_structure": "a guess, made by putting other elements into another crystal's structure, and relaxing or resizing it with learned potentials"}, "values": {"mean_charges_e": {"Zr": 2.88, "Sn": 1.66, "F": -0.79}, "charges_of_unlike_sites_e": {"F1": -0.8, "F2": -0.75, "F3": -0.79, "F4": -0.79}, "mean_basin_volumes_Å3": {"Zr": 9.4, "Sn": 20.6, "F": 13.7}}, "ground_state": {"method": "r²SCAN", "program": "our DFT code", "energy_above_hull_meV_per_atom": 68, "magnetic_order": "none"}, "run_times": {"this_property": ["Our DFT code, r²SCAN single point with Bader charges (28 atoms, 120 k-points): 14 s on 16 vCPUs (AMD EPYC)."]}}